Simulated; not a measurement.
{"formula": "Gd2Ru2Ir3B4", "space_group": "Fmmm", "property": "plasma frequency and Fermi velocity", "method": {"name": "r²SCAN", "program": "The DFT code and BoltzTraP2 26.3.1", "known_error": "In our tests on 28 metals, its plasma frequencies missed the measured ones by 13% in the median and were mostly too high, most of all in the magnets Fe and FeSn, at 1.7 and 2.6 times the measured."}, "notes": ["BoltzTraP2 interpolated the bands from 636 irreducible k-points. The sums over the Fermi surface are at 300 K, without spin–orbit coupling. The plasma frequency is Drude's, unscreened. All electrons are taken to have one mean free path λ, which isn't calculated. Correlations that make electrons heavier are left out.", "These are the figures of the magnetic order that is given, and can change much with that order.", "The remaining notes are on the crystal's structure and ground state.", "r²SCAN can choose the wrong magnetic order in a metal."], "values": {"plasma_frequency_eV": 2.97, "rms_fermi_velocity_1e5_m_per_s": 3.09, "resistivity_times_mean_free_path_1e-16_ohm_m2": 19.9, "lowest_plasma_frequency_eV": 2.82, "highest_plasma_frequency_eV": 3.21, "resistivity_times_mean_free_path_along_best_axis_1e-16_ohm_m2": 19.5, "resistivity_times_mean_free_path_along_worst_axis_1e-16_ohm_m2": 20.5, "spin_polarisation_of_current_percent": 10}, "structure": {"cell": {"a": 5.474, "b": 9.687, "c": 11.487}, "sites": [["Gd", "8i", 0, 0, 0.3616], ["Ru", "8e", 0.25, 0.25, 0], ["Ir", "4a", 0, 0, 0], ["Ir", "8f", 0.25, 0.25, 0.25], ["B", "16m", 0, 0.1606, 0.1304]], "relaxed_in": "r²SCAN", "starting_structure": "a guess, made by putting other elements into another crystal's structure, and relaxing or resizing it with learned potentials"}, "ground_state": {"method": "r²SCAN", "program": "dft", "energy_above_hull_meV_per_atom": 0, "magnetic_order": "ferromagnetic"}, "notes_on_the_results": {"notes": ["The plasma frequency is 3.21 eV along c, 2.87 along b and 2.82 along a, with a root mean square of 2.97.", "The resistivity times λ is 19.5 × 10⁻¹⁶ Ω m² along a, 19.8 along c and 20.5 along b, with a harmonic mean of 19.9.", "The mean plasma frequency is 2.21 eV for the majority spin and 1.99 eV for the minority spin, which add in squares. In these sums the two spins have 0.37 and 0.13 states per eV and atom, with root-mean-square velocities of 2.66 and 4.08 × 10⁵ m/s. With one relaxation time, the current's spin polarisation is 10%, in favour of the majority spin."]}, "run_times": {"this_property": ["r²SCAN single point with band energies, 6 runs (11 atoms, 768 k-points, spin-polarised): from 24 s (bands at 320 k-points) to 2.1 min (bands at 240 k-points) on 16 vCPUs, summing to 6.1 min.", "BoltzTraP2, band interpolation and Boltzmann transport, 3 runs (11 atoms, 10 bands): from 8 s (99 irreducible k-points) to 8 s (636 irreducible k-points) on 4 vCPUs (AMD EPYC), summing to 24 s.", "Together these used 99 vCPU-minutes."]}}